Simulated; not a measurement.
{"material": "Fd-3m ScNi₂(110) on P2₁/c La₂SiO₅(100)", "family": "metals on semiconductors and insulators", "design": {"substrate": "La2SiO5", "film": "ScNi2", "fit": 1}, "method": "One abrupt interface between two stoichiometric slabs in vacuum, at 0 K, with the film strained to the substrate. Indices are on the axes of each space group's standard setting. Each crystal was relaxed beforehand in r²SCAN+rVV10 in VASP. The learned potential PET-MAD ranked its faces and endings, and with D3 chose the arrangement, and but for magnetic metals and some other magnets set the film's thinning and inner displacements and each slab's far face, which DFT holds as they are. r²SCAN+rVV10 in our DFT code (PAW, 480 eV, dipole correction) relaxed up to 6 Å on each side of the interface, and the same atoms of each slab alone, for up to three pairs of endings. The values are those of the pair with the highest work of separation less the cost of its two cuts, which is the potential's less what the bare slabs gain in DFT. Band edges are those of the unstrained bulk crystals in HSE06, plus any spin–orbit shift from r²SCAN in VASP, lined up by the atoms' potentials in each slab's middle, and followed to the interface along any field there.", "check_against_measurements": {"summary": "The barriers were compared with published measurements on 249 pairs, whatever face was measured and with a pair's two barriers related by its measured gap, and were 0.45 eV off for electrons and 0.53 for holes (root mean square), with the largest misses on wide gaps. Their differences between two substrates under one metal beat predicting none, though for electrons only narrowly without the gaps of over 5 eV, but those between two metals on one substrate didn't: they were 0.44 eV off against 0.38, though 70% of those measured at 0.2 eV or more had the right sign. The works were compared with those of 62 pairs, mostly from liquid drops on ceramics or glass and then raised by 28% (the median by which the solid metals' calculated surface energies exceed their liquids' measured surface tensions), and were 0.76 J/m² too high on average, most of all on nitrides, SiC and diamond, and their differences were worse than predicting none (1.04 against 0.54 J/m²). The dipole is unchecked. Where two metals' barriers were calculated to differ by 0.65 eV or more, the measured difference was typically a third of that, so a ranking of metals is the calculation's, and may not hold in real contacts. The 25 electron barriers that were calculated at 0.6 eV or less, with 1.5 eV or more for holes, were 0.5 eV too low on average. About a fifth of the library was added after this comparison: most of its magnets, ordered alloys and semimetals, every crystal of over 24 atoms, and those with Pr, Nd or a noble gas. Eleven electron barriers with those metals, seven of them Cr's, were then 0.77 eV off, or 0.43 without Cr on BN, which was 2.2 eV too low. Three more were stopped unfinished.", "properties": {"electron barrier": {"bar": "missed, with an error in a change of substrate of 0.63 eV, against a bar of 0.40 and 1.31 for predicting no change", "least_change_taken_as_resolved": "0.65 eV"}, "hole barrier": {"bar": "missed, with an error in a change of substrate of 0.80 eV, against a bar of 0.40 and 1.71 for predicting no change", "least_change_taken_as_resolved": "0.8 eV"}}, "failed": {"a barrier's change between two metals on one substrate": "an error of 0.44 eV, against a bar of 0.40 and 0.38 for predicting no change", "work of separation": "an error in a change of 1.04 J/m², against a bar of 0.45 and 0.54 for predicting no change"}}, "known_limit": "Against measurements of liquid metals on crystals with a gap, this method's works of separation did worse than predicting no change. They are those of ideal, clean faces, and can be many times the measured ones, above all on diamond, SiC and nitrides.", "warnings": ["Only those faces of La₂SiO₅ that have small cells were tried, so it may have one of lower energy.", "Nothing tests how far the two crystals would react in time, or whether this interface could be grown. Other faces, endings or oxygen contents can give very different values."], "caution": "Some of these results are doubtful; see the notes after them.", "substrate": {"formula": "La2SiO5", "space_group": "P2_1/c", "lattice_lengths_A": [9.279, 7.502, 7.012], "face": "(100)", "cells_in_the_ending": 1, "outer_planes_before_relaxing": "La₂O₂, O₂ at 0.4 Å, Si₂O₂ at 1.0 Å, O₄ at 2.6 Å", "on_the_relaxed_bare_face": "each element's outermost atom lies at a depth of 0.0 Å for O, 0.1 Å for La and 0.6 Å for Si", "hse06_gap_eV": 6.24, "r2scan_rvv10_gap_without_spin_orbit_coupling_eV": 5.07, "spin_orbit_coupling_included": true, "bare_ionisation_energy_eV": 6.04, "bare_electron_affinity_eV": -0.2}, "film": {"formula": "ScNi2", "space_group": "Fd-3m", "lattice_lengths_A": [6.838, 6.838, 6.838], "face": "(110)", "cells_in_the_ending": 1, "outer_planes_before_relaxing": "Ni₂, Sc₂Ni₂ at 1.2 Å, Ni₂ at 2.4 Å", "on_the_relaxed_bare_face": "each element's outermost atom lies at a depth of 0.0 Å for Ni and 0.9 Å for Sc", "note": "The lattice lengths are the unstrained crystal's, and the bare levels the strained film's.", "bare_work_function_eV": 4.21}, "fit": "3 cells of ScNi₂(110) on 2 of La₂SiO₅(100), with [001] along [001], in 105.2 Å² and 282 atoms; the film is strained by +3.4% and +2.5% in the plane and −2.0% along its normal", "values": {"electron_barrier_eV": 2.03, "hole_barrier_eV": 4.21, "work_of_separation_J_per_m2": 1.59, "shortest_distance_across_A": 1.96, "interface_dipole_eV": 2.37}, "standard_errors": {}, "definitions": {"electron_barrier_eV": "The substrate's conduction edge less the Fermi level.", "hole_barrier_eV": "The Fermi level less the substrate's valence edge.", "work_of_separation_J_per_m2": "The energy to part the interface into two relaxed slabs, with the film still strained.", "shortest_distance_across_A": "The shortest distance between an atom of the substrate and one of the film.", "interface_dipole_eV": "How far joining raises the film's levels against the substrate's, from where a common vacuum level puts them."}, "search": ["the learned potential PET-MAD, with D3's dispersion, relaxed 32 placings of 3 pairs of endings, and has a work of separation of 1.77 J/m² for this one", "La₂SiO₅ ends, before relaxing and in one cell of its face, in La₂O₂, O₂ at 0.4 Å, Si₂O₂ at 1.0 Å, O₄ at 2.6 Å", "ScNi₂ ends, before relaxing and in one cell of its face, in Ni₂, Sc₂Ni₂ at 1.2 Å, Ni₂ at 2.4 Å"], "other_endings": ["in the same DFT with ScNi₂ ending in Ni, Sc₂Ni₂ at 1.2 Å, Ni₂ at 2.4 Å (the cut goes through a plane of Ni₂, and leaves it partly filled, with Ni), which ranks 0.18 J/m² behind: electron barrier 1.93 eV, hole barrier 4.32 eV, dipole +2.35 eV and work of separation 1.41 J/m², with a bare work function of 4.08 eV for ScNi₂ and Ni–O nearest across (its joined cell's furthest atom, of Sc, moved 1.35 Å; less sure, for a rearranged joined cell)", "in the same DFT with ScNi₂ ending in Sc₂Ni₂, Ni₂ at 1.2 Å, Sc₂Ni₂ at 2.4 Å, which ranks 0.20 J/m² behind: electron barrier 1.58 eV, hole barrier 4.66 eV, dipole +2.35 eV and work of separation 1.39 J/m², with a bare work function of 3.74 eV for ScNi₂ and Sc–O nearest across (its joined cell's furthest atom, of La, moved 1.60 Å; less sure, for a rearranged joined cell)"], "bonding": "shortest distance across 1.96 Å (Ni–O, the film's atom first); contacts within 1.17 times their covalent radii and 0.7 Å of both atoms' shortest: Ni–O 3.8 per nm² at 1.96–2.06 Å, Sc–O 3.8 per nm² at 2.04–2.20 Å, Ni–La 3.8 per nm² at 2.40–3.57 Å, Sc–La 1.9 per nm² at 3.37–3.59 Å", "structure": {"cell_A": [[7.012, 0.0, 0.0], [0.0, 15.003, 0.0], [0.0, 0.0, 50.4]], "symbols": "O O La La O O Si Si O O O O O O La La La La O O O O O O Si Si O O La La O O O O La La O O Si Si O O O O O O La La La La O O O O O O Si Si O O La La O O O O La La O O Si Si O O O O O O La La La La O O O O O O Si Si O O La La O O O O La La O O Si Si O O O O O O La La La La O O O O O O Si Si O O La La O O O O La La O O Si Si O O O O O O La La La La O O O O O O Si Si O O La La O O O O La La O O Si Si O O O O O O La La La La O O O O O O Si Si O O La La O O Sc Sc Ni Ni Ni Ni Sc Sc Ni Ni Ni Ni Sc Sc Ni Ni Ni Ni Sc Sc Ni Ni Ni Ni Sc Sc Ni Ni Ni Ni Sc Sc Ni Ni Ni Ni Sc Sc Ni Ni Ni Ni Sc Sc Ni Ni Ni Ni Sc Sc Ni Ni Ni Ni Sc Sc Ni Ni Ni Ni Sc Sc Ni Ni Ni Ni Sc Sc Ni Ni Ni Ni Sc Sc Ni Ni Ni Ni Sc Sc Ni Ni Ni Ni Sc Sc Ni Ni Ni Ni", "substrate_atoms": 192, "positions_from_the_learned_potential_A": [[3.19, 2.06, 6.96], [6.69, 1.68, 6.98], [3.08, 4.42, 6.94], [6.58, 6.83, 6.94], [5.38, 4.18, 6.92], [1.88, 7.06, 6.92], [3.0, 0.57, 7.55], [6.5, 3.17, 7.56], [0.81, 4.18, 7.59], [4.32, 7.07, 7.59], [2.75, 0.82, 9.2], [6.26, 2.93, 9.2], [3.13, 4.63, 9.19], [6.64, 6.61, 9.19], [0.79, 4.69, 10.08], [4.3, 6.56, 10.08], [4.02, 2.74, 10.32], [0.52, 1.01, 10.32], [1.76, 2.82, 11.21], [5.26, 0.93, 11.21], [2.02, 6.49, 11.27], [5.53, 4.76, 11.28], [4.12, 3.22, 12.79], [0.61, 0.53, 12.79], [1.83, 6.92, 12.84], [5.33, 4.34, 12.84], [6.6, 3.47, 13.42], [3.09, 0.28, 13.42], [1.92, 2.6, 13.63], [5.43, 1.15, 13.63], [1.59, 5.65, 13.79], [5.09, 5.61, 13.79], [0.29, 1.86, 15.42], [3.79, 1.89, 15.42], [6.96, 4.91, 15.58], [3.46, 6.35, 15.58], [2.29, 4.03, 15.8], [5.79, 7.22, 15.8], [0.05, 0.58, 16.38], [3.55, 3.17, 16.38], [4.77, 4.28, 16.43], [1.26, 6.97, 16.43], [6.86, 0.99, 17.96], [3.36, 2.76, 17.96], [0.12, 4.7, 18.01], [3.62, 6.55, 18.01], [4.86, 4.69, 18.9], [1.36, 6.57, 18.9], [1.06, 2.82, 19.11], [4.57, 0.94, 19.11], [5.81, 2.8, 20.0], [2.3, 0.95, 20.0], [6.07, 6.51, 20.06], [2.57, 4.74, 20.06], [1.16, 3.22, 21.58], [4.66, 0.53, 21.58], [5.88, 6.92, 21.63], [2.37, 4.34, 21.63], [3.64, 3.47, 22.21], [0.13, 0.28, 22.21], [5.97, 2.6, 22.43], [2.47, 1.15, 22.43], [5.64, 5.65, 22.59], [2.13, 5.61, 22.59], [4.34, 1.86, 24.22], [0.83, 1.89, 24.22], [4.0, 4.91, 24.38], [0.5, 6.35, 24.38], [6.34, 4.03, 24.6], [2.83, 7.22, 24.6], [4.1, 0.58, 25.17], [0.59, 3.17, 25.17], [1.8, 4.28, 25.22], [5.31, 6.97, 25.22], [3.91, 0.98, 26.74], [0.4, 2.77, 26.75], [4.15, 4.7, 26.81], [0.66, 6.55, 26.81], [1.89, 4.71, 27.69], [5.4, 6.53, 27.66], [5.11, 2.8, 27.87], [1.65, 0.91, 27.9], [2.79, 2.8, 28.72], [6.33, 0.9, 28.74], [3.16, 6.63, 28.84], [6.63, 4.77, 28.96], [5.1, 3.17, 30.28], [1.7, 0.41, 30.37], [2.9, 6.91, 30.44], [6.35, 4.21, 30.49], [0.52, 3.25, 31.01], [4.04, 0.33, 31.38], [2.83, 2.82, 31.12], [6.46, 0.88, 31.08], [2.95, 5.46, 31.16], [6.02, 5.51, 31.46], [3.19, 9.56, 6.96], [6.69, 9.19, 6.98], [3.08, 11.92, 6.94], [6.58, 14.33, 6.94], [5.38, 11.69, 6.92], [1.88, 14.56, 6.92], [3.0, 8.07, 7.55], [6.5, 10.67, 7.56], [0.81, 11.68, 7.59], [4.32, 14.57, 7.59], [2.75, 8.32, 9.2], [6.26, 10.43, 9.2], [3.13, 12.14, 9.19], [6.64, 14.11, 9.19], [0.79, 12.2, 10.08], [4.3, 14.06, 10.08], [4.02, 10.24, 10.32], [0.52, 8.51, 10.32], [1.76, 10.32, 11.21], [5.26, 8.43, 11.21], [2.02, 13.99, 11.27], [5.53, 12.26, 11.28], [4.12, 10.72, 12.79], [0.61, 8.03, 12.79], [1.83, 14.42, 12.84], [5.33, 11.84, 12.84], [6.6, 10.97, 13.42], [3.09, 7.78, 13.42], [1.92, 10.1, 13.63], [5.43, 8.66, 13.63], [1.59, 13.15, 13.79], [5.09, 13.11, 13.79], [0.29, 9.36, 15.42], [3.79, 9.4, 15.42], [6.96, 12.41, 15.58], [3.46, 13.85, 15.58], [2.29, 11.53, 15.8], [5.79, 14.72, 15.8], [0.05, 8.09, 16.38], [3.55, 10.67, 16.38], [4.77, 11.78, 16.43], [1.26, 14.47, 16.43], [6.86, 8.5, 17.96], [3.36, 10.26, 17.96], [0.12, 12.2, 18.01], [3.62, 14.05, 18.01], [4.86, 12.19, 18.9], [1.36, 14.07, 18.9], [1.06, 10.32, 19.11], [4.57, 8.44, 19.11], [5.81, 10.3, 20.0], [2.3, 8.45, 20.0], [6.07, 14.01, 20.06], [2.57, 12.25, 20.06], [1.16, 10.72, 21.58], [4.66, 8.03, 21.58], [5.88, 14.42, 21.63], [2.37, 11.84, 21.63], [3.64, 10.97, 22.21], [0.13, 7.78, 22.21], [5.97, 10.1, 22.43], [2.47, 8.66, 22.43], [5.64, 13.15, 22.59], [2.13, 13.11, 22.59], [4.34, 9.36, 24.22], [0.83, 9.4, 24.22], [4.0, 12.41, 24.38], [0.5, 13.85, 24.38], [6.34, 11.53, 24.6], [2.83, 14.72, 24.6], [4.1, 8.09, 25.17], [0.59, 10.67, 25.17], [1.8, 11.78, 25.22], [5.31, 14.47, 25.22], [3.9, 8.51, 26.74], [0.39, 10.28, 26.76], [4.15, 12.18, 26.84], [0.69, 14.01, 26.82], [1.92, 12.21, 27.72], [5.43, 14.01, 27.67], [5.1, 10.31, 27.95], [1.6, 8.43, 27.89], [2.77, 10.29, 28.82], [6.3, 8.43, 28.78], [3.32, 14.13, 28.94], [6.67, 12.18, 29.02], [5.09, 10.71, 30.42], [1.59, 7.87, 30.4], [2.97, 14.39, 30.53], [6.37, 11.74, 30.59], [0.48, 10.67, 31.15], [4.04, 7.88, 31.12], [2.84, 10.35, 31.2], [6.39, 8.37, 31.11], [2.82, 12.9, 31.15], [6.25, 13.06, 31.51], [6.48, 3.0, 43.48], [4.52, 5.49, 43.48], [1.99, 6.74, 43.27], [2.0, 4.24, 43.27], [0.1, 5.49, 42.58], [3.89, 2.99, 42.57], [2.82, 5.5, 41.15], [1.18, 3.0, 41.15], [5.5, 4.24, 41.26], [5.5, 6.75, 41.26], [3.76, 2.99, 40.1], [0.23, 5.5, 40.1], [6.35, 3.0, 38.9], [4.65, 5.5, 38.9], [2.0, 6.75, 38.9], [2.0, 4.24, 38.9], [0.28, 5.5, 37.76], [3.78, 3.01, 37.81], [3.14, 5.5, 36.21], [1.19, 3.05, 36.56], [5.56, 4.23, 36.62], [5.55, 6.76, 36.66], [3.72, 2.92, 35.54], [0.26, 5.53, 35.42], [6.26, 3.17, 34.22], [4.26, 5.57, 32.77], [1.96, 6.81, 34.25], [1.93, 4.27, 34.27], [0.09, 5.67, 33.09], [3.84, 3.11, 33.37], [6.48, 8.0, 43.48], [4.52, 10.5, 43.48], [1.99, 11.74, 43.27], [2.0, 9.24, 43.27], [0.1, 10.49, 42.58], [3.89, 7.99, 42.57], [2.82, 10.5, 41.15], [1.18, 8.0, 41.15], [5.5, 9.25, 41.26], [5.5, 11.75, 41.26], [3.76, 8.0, 40.1], [0.23, 10.5, 40.1], [6.35, 8.0, 38.9], [4.65, 10.5, 38.9], [2.0, 11.75, 38.9], [2.0, 9.24, 38.9], [0.24, 10.51, 37.75], [3.74, 7.98, 37.75], [2.81, 10.53, 36.56], [1.24, 7.93, 36.57], [5.48, 9.26, 36.62], [5.47, 11.75, 36.56], [3.78, 8.06, 35.39], [0.17, 10.44, 35.39], [6.28, 7.85, 34.38], [4.67, 10.52, 34.24], [1.94, 11.71, 34.35], [2.01, 9.26, 34.3], [0.2, 10.41, 33.12], [3.87, 8.12, 33.11], [6.48, 13.0, 43.48], [4.52, 0.49, 43.48], [1.99, 1.74, 43.27], [2.0, 14.25, 43.27], [0.1, 0.49, 42.58], [3.89, 13.0, 42.57], [2.82, 0.5, 41.15], [1.18, 13.0, 41.15], [5.5, 14.25, 41.26], [5.5, 1.74, 41.26], [3.76, 13.0, 40.1], [0.23, 0.49, 40.1], [6.35, 13.0, 38.9], [4.65, 0.5, 38.9], [2.0, 1.74, 38.9], [2.0, 14.25, 38.9], [0.23, 0.48, 37.8], [3.72, 13.01, 37.69], [2.89, 0.46, 36.46], [1.02, 13.0, 36.44], [5.49, 14.25, 36.57], [5.52, 1.75, 36.62], [3.84, 13.01, 35.24], [0.25, 0.52, 35.53], [6.47, 13.02, 33.55], [4.19, 0.42, 33.55], [1.94, 1.77, 34.29], [1.88, 14.24, 34.28], [6.97, 0.65, 33.37], [3.41, 12.84, 32.96]], "relaxed_positions_A": [[3.19, 2.06, 6.96], [6.69, 1.68, 6.98], [3.08, 4.42, 6.94], [6.58, 6.83, 6.94], [5.38, 4.18, 6.92], [1.88, 7.06, 6.92], [3.0, 0.57, 7.55], [6.5, 3.17, 7.56], [0.81, 4.18, 7.59], [4.32, 7.07, 7.59], [2.75, 0.82, 9.2], [6.26, 2.93, 9.2], [3.13, 4.63, 9.19], [6.64, 6.61, 9.19], [0.79, 4.69, 10.08], [4.3, 6.56, 10.08], [4.02, 2.74, 10.32], [0.52, 1.01, 10.32], [1.76, 2.82, 11.21], [5.26, 0.93, 11.21], [2.02, 6.49, 11.27], [5.53, 4.76, 11.28], [4.12, 3.22, 12.79], [0.61, 0.53, 12.79], [1.83, 6.92, 12.84], [5.33, 4.34, 12.84], [6.6, 3.47, 13.42], [3.09, 0.28, 13.42], [1.92, 2.6, 13.63], [5.43, 1.15, 13.63], [1.59, 5.65, 13.79], [5.09, 5.61, 13.79], [0.29, 1.86, 15.42], [3.79, 1.89, 15.42], [6.96, 4.91, 15.58], [3.46, 6.35, 15.58], [2.29, 4.03, 15.8], [5.79, 7.22, 15.8], [0.05, 0.58, 16.38], [3.55, 3.17, 16.38], [4.77, 4.28, 16.43], [1.26, 6.97, 16.43], [6.86, 0.99, 17.96], [3.36, 2.76, 17.96], [0.12, 4.7, 18.01], [3.62, 6.55, 18.01], [4.86, 4.69, 18.9], [1.36, 6.57, 18.9], [1.06, 2.82, 19.11], [4.57, 0.94, 19.11], [5.81, 2.8, 20.0], [2.3, 0.95, 20.0], [6.07, 6.51, 20.06], [2.57, 4.74, 20.06], [1.16, 3.22, 21.58], [4.66, 0.53, 21.58], [5.88, 6.92, 21.63], [2.37, 4.34, 21.63], [3.64, 3.47, 22.21], [0.13, 0.28, 22.21], [5.97, 2.6, 22.43], [2.47, 1.15, 22.43], [5.64, 5.65, 22.59], [2.13, 5.61, 22.59], [4.34, 1.86, 24.22], [0.83, 1.89, 24.22], [4.0, 4.91, 24.38], [0.5, 6.35, 24.38], [6.34, 4.03, 24.6], [2.83, 7.22, 24.6], [4.1, 0.58, 25.17], [0.59, 3.17, 25.17], [1.8, 4.28, 25.22], [5.31, 6.97, 25.22], [3.9, 0.98, 26.75], [0.4, 2.76, 26.75], [4.15, 4.69, 26.8], [0.66, 6.56, 26.8], [1.89, 4.71, 27.7], [5.39, 6.54, 27.66], [5.11, 2.81, 27.88], [1.65, 0.92, 27.93], [2.8, 2.81, 28.72], [6.33, 0.89, 28.73], [3.18, 6.6, 28.85], [6.61, 4.79, 28.95], [5.11, 3.18, 30.28], [1.7, 0.41, 30.38], [2.91, 6.9, 30.45], [6.35, 4.23, 30.48], [0.54, 3.28, 30.97], [4.04, 0.32, 31.42], [2.84, 2.82, 31.15], [6.47, 0.91, 31.09], [2.97, 5.48, 31.22], [6.02, 5.51, 31.47], [3.19, 9.56, 6.96], [6.69, 9.19, 6.98], [3.08, 11.92, 6.94], [6.58, 14.33, 6.94], [5.38, 11.69, 6.92], [1.88, 14.56, 6.92], [3.0, 8.07, 7.55], [6.5, 10.67, 7.56], [0.81, 11.68, 7.59], [4.32, 14.57, 7.59], [2.75, 8.32, 9.2], [6.26, 10.43, 9.2], [3.13, 12.14, 9.19], [6.64, 14.11, 9.19], [0.79, 12.2, 10.08], [4.3, 14.06, 10.08], [4.02, 10.24, 10.32], [0.52, 8.51, 10.32], [1.76, 10.32, 11.21], [5.26, 8.43, 11.21], [2.02, 13.99, 11.27], [5.53, 12.26, 11.28], [4.12, 10.72, 12.79], [0.61, 8.03, 12.79], [1.83, 14.42, 12.84], [5.33, 11.84, 12.84], [6.6, 10.97, 13.42], [3.09, 7.78, 13.42], [1.92, 10.1, 13.63], [5.43, 8.66, 13.63], [1.59, 13.15, 13.79], [5.09, 13.11, 13.79], [0.29, 9.36, 15.42], [3.79, 9.4, 15.42], [6.96, 12.41, 15.58], [3.46, 13.85, 15.58], [2.29, 11.53, 15.8], [5.79, 14.72, 15.8], [0.05, 8.09, 16.38], [3.55, 10.67, 16.38], [4.77, 11.78, 16.43], [1.26, 14.47, 16.43], [6.86, 8.5, 17.96], [3.36, 10.26, 17.96], [0.12, 12.2, 18.01], [3.62, 14.05, 18.01], [4.86, 12.19, 18.9], [1.36, 14.07, 18.9], [1.06, 10.32, 19.11], [4.57, 8.44, 19.11], [5.81, 10.3, 20.0], [2.3, 8.45, 20.0], [6.07, 14.01, 20.06], [2.57, 12.25, 20.06], [1.16, 10.72, 21.58], [4.66, 8.03, 21.58], [5.88, 14.42, 21.63], [2.37, 11.84, 21.63], [3.64, 10.97, 22.21], [0.13, 7.78, 22.21], [5.97, 10.1, 22.43], [2.47, 8.66, 22.43], [5.64, 13.15, 22.59], [2.13, 13.11, 22.59], [4.34, 9.36, 24.22], [0.83, 9.4, 24.22], [4.0, 12.41, 24.38], [0.5, 13.85, 24.38], [6.34, 11.53, 24.6], [2.83, 14.72, 24.6], [4.1, 8.09, 25.17], [0.59, 10.67, 25.17], [1.8, 11.78, 25.22], [5.31, 14.47, 25.22], [3.89, 8.51, 26.74], [0.39, 10.27, 26.76], [4.16, 12.18, 26.82], [0.69, 14.03, 26.81], [1.92, 12.21, 27.72], [5.44, 14.01, 27.67], [5.1, 10.31, 27.95], [1.6, 8.43, 27.93], [2.78, 10.31, 28.81], [6.3, 8.42, 28.77], [3.32, 14.11, 28.96], [6.7, 12.19, 28.99], [5.11, 10.75, 30.38], [1.56, 7.82, 30.4], [2.97, 14.38, 30.56], [6.4, 11.75, 30.55], [0.5, 10.67, 31.14], [4.02, 7.92, 31.12], [2.87, 10.4, 31.23], [6.39, 8.37, 31.13], [2.81, 12.91, 31.22], [6.3, 13.08, 31.47], [6.45, 2.99, 43.55], [4.5, 5.49, 43.55], [1.97, 6.74, 43.34], [1.97, 4.24, 43.34], [0.07, 5.49, 42.65], [3.87, 2.99, 42.64], [2.8, 5.49, 41.22], [1.15, 2.99, 41.22], [5.48, 4.24, 41.33], [5.48, 6.74, 41.33], [3.74, 2.99, 40.17], [0.21, 5.49, 40.17], [6.33, 2.99, 38.97], [4.63, 5.49, 38.97], [1.98, 6.74, 38.97], [1.97, 4.24, 38.97], [0.26, 5.48, 37.82], [3.76, 3.0, 37.87], [3.13, 5.49, 36.27], [1.18, 3.04, 36.65], [5.54, 4.23, 36.69], [5.53, 6.75, 36.73], [3.69, 2.9, 35.6], [0.23, 5.52, 35.46], [6.26, 3.14, 34.32], [4.28, 5.58, 32.83], [1.95, 6.8, 34.3], [1.91, 4.28, 34.32], [0.07, 5.68, 33.14], [3.82, 3.1, 33.44], [6.45, 7.99, 43.55], [4.5, 10.49, 43.55], [1.97, 11.74, 43.34], [1.97, 9.24, 43.34], [0.07, 10.49, 42.65], [3.87, 7.99, 42.64], [2.8, 10.49, 41.22], [1.15, 7.99, 41.22], [5.48, 9.24, 41.33], [5.48, 11.74, 41.33], [3.74, 7.99, 40.17], [0.21, 10.49, 40.17], [6.33, 7.99, 38.97], [4.63, 10.49, 38.97], [1.98, 11.74, 38.97], [1.97, 9.24, 38.97], [0.22, 10.5, 37.81], [3.72, 7.99, 37.82], [2.76, 10.54, 36.66], [1.23, 7.92, 36.67], [5.47, 9.25, 36.68], [5.44, 11.75, 36.64], [3.77, 8.04, 35.42], [0.14, 10.43, 35.43], [6.29, 7.86, 34.46], [4.64, 10.54, 34.35], [1.92, 11.71, 34.41], [1.99, 9.27, 34.34], [0.18, 10.43, 33.17], [3.85, 8.15, 33.15], [6.45, 12.99, 43.55], [4.5, 0.49, 43.55], [1.97, 1.74, 43.34], [1.97, 14.24, 43.34], [0.07, 0.49, 42.65], [3.87, 12.99, 42.64], [2.8, 0.49, 41.22], [1.15, 12.99, 41.22], [5.48, 14.24, 41.33], [5.48, 1.74, 41.33], [3.74, 12.99, 40.17], [0.21, 0.49, 40.17], [6.33, 13.0, 38.97], [4.63, 0.49, 38.97], [1.98, 1.74, 38.97], [1.97, 14.24, 38.97], [0.22, 0.49, 37.85], [3.68, 13.0, 37.77], [2.87, 0.45, 36.53], [0.97, 13.01, 36.49], [5.45, 14.25, 36.64], [5.49, 1.74, 36.69], [3.79, 13.01, 35.34], [0.19, 0.52, 35.57], [6.45, 13.02, 33.5], [4.19, 0.4, 33.59], [1.92, 1.77, 34.35], [1.87, 14.24, 34.33], [6.98, 0.64, 33.41], [3.46, 12.83, 33.06]], "largest_force_eV_per_A": 0.011}, "notes_on_the_results": {"warnings": ["The joined cell has rearranged, moving an atom of Sc in ScNi₂ by 1.5 Å, and another search could end elsewhere."]}, "run_times": ["structure search with the learned potential PET-MAD and D3 (282 atoms): 943 s on 16 vCPUs (AMD EPYC).", "r²SCAN+rVV10 potentials and edges of a bulk crystal in our DFT code (32 atoms): 19 s on 16 vCPUs (Intel Xeon).", "HSE06 band edges of a bulk crystal in our DFT code (32 atoms): 12 s on 60 vCPUs (AMD EPYC).", "r²SCAN+rVV10 relaxation of a slab in our DFT code, 7 runs (90 to 282 atoms): 124 to 4,137 s each on 16 vCPUs (AMD EPYC, Intel Xeon).", "r²SCAN+rVV10 single point of a slab in our DFT code, 3 runs (282 atoms): 443 to 1,010 s each on 60 vCPUs (AMD EPYC).", "r²SCAN+rVV10 single point of a slab in our DFT code, 4 runs (90 to 192 atoms): 115 to 265 s each on 16 vCPUs (AMD EPYC)."]}